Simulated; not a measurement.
{"material": "amorphous Si₃₉Y₃₈La₂₃ oxynitride with 18% N", "family": "silicate, aluminate and oxynitride glasses", "design": {"Al": 0, "Mg": 0, "Sr": 0, "La": 23, "Y": 38, "Sc": 0, "Ta": 0, "Ti": 0, "nitrogen": 18}, "nominal_atomic_percent": {"Si": 15.26, "Y": 14.87, "La": 9.0, "O": 49.91, "N": 10.96}, "method": "One small cell of this glass, which a learned potential quenched from the melt. r²SCAN in the DFT code relaxed the atoms without spin, in a cell whose volume the potential had set, and HSE06 was run on the result. A gap lies between a cell's highest filled and lowest empty levels at Γ, so tail and defect states count. The formation energy is from the elements' crystals and O₂ and N₂ molecules, with no correction. The quench is many orders of magnitude faster than any real melt's, and the glass has no hydrogen or pores, so a deposited film may be denser or lighter. This composition may crystallise, unmix or lose nitrogen when it is really melted.", "check_against_measurements": "None of these values has been checked against measurements.", "atoms_in_the_cell": {"La": 7, "N": 9, "O": 39, "Si": 12, "Y": 12}, "shows_crystalline_order": false, "formation_energy_ev_per_atom": -3.09, "r2scan_gap_ev": 3.46, "hse06_gap_ev": 4.333, "relaxation": {"converged": true, "steps": 9, "energy_change_ev": -0.174, "largest_force_left_ev_per_angstrom": 0.024}, "structure_from_the_learned_potential": {"cubic_cell_side_angstrom": 10.363, "positions_angstrom": {"La": [[7.424, 5.866, 0.895], [0.098, 4.034, 3.384], [6.99, 2.511, 2.108], [7.012, 5.566, 4.576], [5.837, 3.869, 7.922], [2.491, 7.252, 6.495], [6.299, 9.764, 7.599]], "N": [[3.964, 1.33, 4.169], [7.726, 9.858, 2.97], [3.432, 1.783, 1.336], [7.645, 0.374, 0.318], [5.666, 2.056, 9.775], [7.92, 1.591, 8.057], [8.15, 3.127, 0.047], [10.258, 3.224, 8.327], [4.172, 3.598, 5.976]], "O": [[9.153, 3.946, 5.273], [0.659, 7.922, 0.466], [1.266, 9.355, 7.256], [3.802, 9.383, 7.671], [3.19, 3.816, 3.367], [3.163, 8.222, 2.092], [5.437, 8.065, 9.285], [5.892, 6.351, 2.67], [5.782, 1.482, 6.364], [10.034, 1.16, 6.489], [8.44, 8.75, 8.071], [2.406, 1.329, 7.227], [7.405, 5.138, 6.888], [10.281, 0.753, 9.256], [1.646, 4.257, 5.507], [5.798, 8.692, 4.877], [5.072, 3.899, 1.348], [2.387, 9.024, 4.584], [0.222, 6.913, 6.003], [0.469, 3.573, 0.626], [9.041, 1.754, 3.427], [8.185, 4.551, 2.699], [5.474, 9.526, 1.594], [3.55, 6.638, 10.281], [7.83, 8.175, 0.871], [7.808, 10.08, 5.595], [10.231, 9.784, 4.182], [8.218, 7.663, 4.654], [9.442, 5.412, 9.686], [2.385, 10.362, 9.624], [1.432, 5.932, 2.313], [6.273, 2.945, 4.381], [1.503, 1.862, 3.183], [3.428, 3.512, 9.516], [10.264, 10.292, 1.705], [1.477, 5.594, 8.14], [5.893, 5.509, 9.601], [4.304, 6.11, 7.67], [3.562, 5.991, 4.592]], "Si": [[3.117, 2.182, 2.942], [7.088, 9.553, 1.368], [4.963, 2.277, 5.213], [2.456, 10.241, 7.987], [9.611, 3.765, 9.854], [9.658, 1.641, 8.035], [7.333, 9.006, 4.439], [4.772, 6.578, 9.134], [9.336, 0.19, 3.038], [7.351, 1.744, 9.691], [4.396, 2.793, 0.288], [3.161, 4.455, 4.931]], "Y": [[1.262, 5.943, 10.313], [9.691, 5.199, 7.049], [3.879, 5.826, 2.248], [4.271, 9.405, 3.577], [1.24, 1.43, 0.635], [9.625, 8.809, 6.272], [9.435, 9.178, 9.962], [1.113, 8.109, 2.694], [1.571, 0.622, 5.198], [3.86, 8.992, 0.171], [2.232, 3.547, 7.692], [8.066, 1.993, 5.623]]}}, "structure_relaxed_by_dft": {"cubic_cell_side_angstrom": 10.363, "positions_angstrom": {"La": [[7.4, 5.9, 0.852], [0.11, 4.032, 3.363], [6.991, 2.541, 2.112], [7.057, 5.549, 4.576], [5.815, 3.837, 7.903], [2.489, 7.25, 6.509], [6.334, 9.778, 7.639]], "N": [[3.962, 1.333, 4.188], [7.71, 9.913, 2.984], [3.418, 1.768, 1.357], [7.638, 0.335, 0.266], [5.651, 2.025, 9.781], [7.919, 1.587, 8.053], [8.124, 3.127, 0.013], [10.253, 3.228, 8.336], [4.163, 3.602, 5.955]], "O": [[9.161, 4.0, 5.235], [0.656, 7.924, 0.436], [1.303, 9.356, 7.242], [3.813, 9.346, 7.833], [3.149, 3.81, 3.349], [3.154, 8.245, 2.052], [5.518, 7.997, 9.312], [5.875, 6.337, 2.637], [5.784, 1.501, 6.374], [10.045, 1.168, 6.5], [8.437, 8.722, 8.062], [2.456, 1.306, 7.23], [7.428, 5.027, 6.877], [10.281, 0.739, 9.243], [1.641, 4.282, 5.508], [5.782, 8.748, 4.843], [5.032, 3.878, 1.35], [2.412, 9.05, 4.568], [0.219, 6.939, 6.031], [0.439, 3.556, 0.655], [9.062, 1.776, 3.436], [8.198, 4.59, 2.659], [5.489, 9.511, 1.568], [3.548, 6.641, 10.258], [7.891, 8.185, 0.947], [7.811, 10.097, 5.624], [10.232, 9.789, 4.185], [8.188, 7.7, 4.677], [9.465, 5.411, 9.719], [2.373, 0.022, 9.649], [1.384, 5.954, 2.294], [6.288, 2.947, 4.378], [1.505, 1.825, 3.195], [3.368, 3.434, 9.538], [10.244, 10.294, 1.706], [1.484, 5.606, 8.127], [5.843, 5.415, 9.616], [4.309, 6.106, 7.672], [3.539, 5.991, 4.565]], "Si": [[3.111, 2.169, 2.956], [7.103, 9.556, 1.376], [4.972, 2.287, 5.214], [2.465, 10.243, 8.022], [9.601, 3.764, 9.868], [9.661, 1.643, 8.041], [7.324, 9.053, 4.453], [4.793, 6.543, 9.14], [9.344, 0.209, 3.055], [7.338, 1.735, 9.684], [4.382, 2.755, 0.292], [3.15, 4.456, 4.912]], "Y": [[1.256, 5.949, 10.313], [9.698, 5.209, 7.055], [3.884, 5.812, 2.224], [4.28, 9.444, 3.521], [1.232, 1.428, 0.64], [9.633, 8.85, 6.282], [9.412, 9.186, 9.96], [1.102, 8.125, 2.635], [1.611, 0.613, 5.211], [3.9, 8.986, 0.107], [2.221, 3.561, 7.698], [8.056, 2.03, 5.649]]}}, "run_times": ["a learned potential's quench at 7 K/ps in LAMMPS, 4 melts to a run, 4 runs (399 to 401 atoms): 3,548 to 3,659 s each on 4 vCPUs (AMD EPYC).", "a learned potential's quench of 6 small cells in LAMMPS (79 atoms): 195 s on 4 vCPUs (AMD EPYC).", "r²SCAN relaxation, 6 runs (77 to 82 atoms): 33 to 61 s each on 16 vCPUs (Intel Xeon).", "r²SCAN single point, 6 runs (77 to 82 atoms): 8 to 16 s each on 16 vCPUs (Intel Xeon).", "HSE06 single point, 6 runs (77 to 82 atoms): 29 to 32 s each on 16 vCPUs (Intel Xeon)."]}